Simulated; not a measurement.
{"property": "nucleation of a metal on a surface: a small cluster, flat against heaped", "metal": "Sn", "atoms": 3, "substrate": "monolayer MoS₂", "series": ["Sn clusters on monolayer MoS₂, by the number of atoms", "Clusters of 3 atoms on monolayer MoS₂, by the metal", "Clusters of 3 Sn atoms, by the substrate"], "slab": "It's one free-standing layer. Its cell has 48 atoms.", "method": "Plane-wave PAW DFT in our DFT code, with a dipole correction, a 2×2 k-mesh and 0.03 eV of Gaussian smearing, from which the energies are extrapolated to none. r²SCAN+rVV10 (cutoff 450 eV) chose the structures. PBEsol (420 eV) and rev-vdW-DF2 (420 eV) relaxed those again wherever they give a value, with no wider search. Each of these has its own lattice constant. In our DFT code each final energy had a search for lower electronic states with collinear spins, which doesn't try every magnetic order. There is no spin–orbit, zero-point or thermal term, and no vibrations were calculated. The free atom is in each method's lowest state, which needn't be the real atom's.", "search": "The learned potentials PET-MAD-S v1.6.0 and PET-OMat-S v1.0.0 (with D3) and a third one relaxed 370 random, grown and altered starts, and any that split or came within 4.3 Å of its periodic image was dropped. r²SCAN+rVV10 at 450 eV on a 1×1 k-mesh shifted off Γ began to relax 14 of their low structures, and went on with 5, of which 3 had the full settings. A potential also chose some of the relaxations' steps, but every structure here ends on DFT's own forces (at most 0.06 eV/Å, or 0.08 in the other relaxed methods).", "definitions": "A cluster is heaped if an atom sits on top of others, or stands over 1.2 Å above one and clearly further from the slab, so an upright one counts. Any other is called flat, and can be tilted, puckered or even three-dimensional. Either may be a saddle. One under which a bond of the slab has parted counts apart, as reacted. Reactions, alloying and defects weren't searched for. But for their difference, the energies are of the lower of flat and heaped, and a positive binding is a gain.", "known_errors": "This method missed our own marks against measurements. In r²SCAN+rVV10, dimers' binding on metals had a median error of 47% (0.09 eV; always guessing the measured median gives 34%), too strong in 6 of 14, with the right sign in 10 of 11 changes over 0.1 eV. Lone atoms' binding, nearly all on metals, had a median error of 26% (0.53 eV; always guessing the measured median gives 15%), too strong in 21 of 26, with the right sign in 48 of 62 changes over 0.1 eV. Whether the flat cluster of six is the lower gave the observed wetting in 50 of 59 pairs, and wrongly said 'wets' in 9 and 'does not wet' in 0, while guessing that metals alone are wetted gets 50. No nitride, silica or passivated face was among these. A search of twice the effort from another seed, on 25 random pairs of this sort, ended over 0.1 eV lower for 8 of 129 structures and as much higher for 1 (by at most 1.2 eV, or 11% of that one's binding against free atoms). It found 6 forms that the first hadn't, and missed 3. With a denser mesh (and a metal one layer thicker) or a wider sheet, the binding per atom of 12 clusters of four against free atoms moved by at most 0.09 eV (2%). Heaped less flat moved by at most 0.11 eV (10% of its mean size), but for one case whose new search missed the lowest heap, by 2.0 eV.", "doubts": ["Some of these results are doubtful; see the notes after them."], "energies_eV": {"heaped less flat, for the whole cluster (positive if flat is lower)": {"r²SCAN+rVV10": 0.47, "PBEsol": 0.3, "rev-vdW-DF2": 0.33}, "binding per atom, against lone adatoms": {"r²SCAN+rVV10": 1.12, "PBEsol": 1.27, "rev-vdW-DF2": 1.13}, "binding of the last atom, against a lone adatom": {"r²SCAN+rVV10": 1.82, "PBEsol": 1.97, "rev-vdW-DF2": 1.73}, "binding per atom, against free atoms": {"r²SCAN+rVV10": 2.31, "PBEsol": 2.47, "rev-vdW-DF2": 2.34}}, "agreement_on_the_sign": {"heaped less flat, for the whole cluster (positive if flat is lower)": "all 3 methods agree", "binding per atom, against lone adatoms": "all 3 methods agree"}, "structures_in_r²SCAN+rVV10": {"surface_cell_ang": [[12.69, 0.0], [6.34, 10.99]], "flat": {"shape": "planar", "raised_atoms": 0, "distances_between_neighbours_ang": [3.02, 3.02, 3.02], "each_atom's_nearest_in_the_slab_ang": ["S 2.58", "S 2.58", "S 2.58"], "heights_over_the_clean_slab's_highest_atom_but_H_ang": [2.54, 2.54, 2.54], "largest_move_of_a_slab_atom_but_H_ang": 0.07, "bader_charge_e": 0.63, "atoms'_Hirshfeld_moments_muB": [0.0, 0.0, 0.0], "moment_of_the_cell_muB": 0.0, "highest_filled_and_lowest_empty_level_on_the_mesh_from_the_vacuum_eV": [-4.78, -4.12], "binding_within_the_cluster_lifted_off_and_frozen_eV": 5.42, "binding_of_that_frozen_cluster_to_the_slab_eV": 1.52, "distance_to_its_periodic_image_ang": 9.7, "atoms_from_its_middle_ang": ["Sn 0.00 -1.74 0.00", "Sn -1.51 0.87 0.00", "Sn 1.51 0.87 0.00"], "nearest_slab_atoms_ang": ["S -1.55 0.90 -2.58", "S 0.00 -1.80 -2.58", "S 1.56 0.90 -2.58"]}, "heaped": {"shape": "planar", "raised_atoms": 1, "distances_between_neighbours_ang": [2.73, 2.73, 3.39], "each_atom's_nearest_in_the_slab_ang": ["S 3.05, S 3.12", "S 2.73", "S 4.80"], "heights_over_the_clean_slab's_highest_atom_but_H_ang": [2.64, 2.6, 4.75], "largest_move_of_a_slab_atom_but_H_ang": 0.03, "bader_charge_e": 0.44, "atoms'_Hirshfeld_moments_muB": [0.0, 0.0, 0.0], "moment_of_the_cell_muB": 0.0, "highest_filled_and_lowest_empty_level_on_the_mesh_from_the_vacuum_eV": [-4.88, -4.12], "binding_within_the_cluster_lifted_off_and_frozen_eV": 5.44, "binding_of_that_frozen_cluster_to_the_slab_eV": 1.02, "distance_to_its_periodic_image_ang": 9.9, "atoms_from_its_middle_ang": ["Sn 0.08 -1.70 -0.69", "Sn 0.05 1.69 -0.73", "Sn -0.12 0.02 1.42"], "nearest_slab_atoms_ang": ["S 0.14 0.81 -3.31", "S -1.44 -1.90 -3.33", "S 1.73 -1.90 -3.32"]}}, "lone_adatom": {"binding_against_the_free_atom_eV": {"r²SCAN+rVV10": 1.19, "PBEsol": 1.2, "rev-vdW-DF2": 1.21}, "in_r²SCAN+rVV10": {"each_atom's_nearest_in_the_slab_ang": ["S 2.52"], "heights_over_the_clean_slab's_highest_atom_but_H_ang": [2.5], "largest_move_of_a_slab_atom_but_H_ang": 0.03, "bader_charge_e": 0.36, "atoms'_Hirshfeld_moments_muB": [1.3], "moment_of_the_cell_muB": 2.0, "highest_filled_and_lowest_empty_level_on_the_mesh_from_the_vacuum_eV": [-4.71, -3.98]}}, "free_atom's_unpaired_electrons": {"r²SCAN+rVV10": 2.0, "PBEsol": 2.0, "rev-vdW-DF2": 2.0, "HSE06+D3(BJ)": 2.0, "r²SCAN+rVV10 in VASP": 2.0}, "clean_slab_in_r²SCAN+rVV10": {"band_edges_from_the_vacuum_on_a_3x3_mesh_through_Gamma_eV": [-6.16, -4.39]}, "other_runs": "Those of the lone adatom, the clean slab and the other references are in this pair's record of two atoms, and each smaller cluster's in its own.", "notes_on_the_results": {"doubts": ["The program questioned the state or energy of the free atom in PBEsol (fractionally_occupied_shell) and the free atom in rev-vdW-DF2 (fractionally_occupied_shell)."]}, "run_times": ["relaxations with a learned potential, and not DFT, 4 runs (51 atoms): 1 to 6 s each on one shared H100.", "search for a cluster's structures on the learned potential PET-MAD-S v1.6.0 (51 atoms): 271 s on 8 vCPUs (AMD EPYC).", "search for a cluster's structures on the learned potential PET-OMat-S v1.0.0 (51 atoms): 278 s on 8 vCPUs (AMD EPYC).", "r²SCAN+rVV10 points of a first look at a cluster, in our DFT code, 4 runs (51 atoms): 156 to 415 s each on 8 vCPUs (AMD EPYC 9755, Intel Xeon).", "r²SCAN+rVV10 points of a first look at a cluster (first steps chosen on PET-MAD-S v1.6.0, corrected to them), in our DFT code, 5 runs (51 atoms): 107 to 185 s each on 8 vCPUs (AMD EPYC 9755).", "r²SCAN+rVV10 points of a first look at a cluster (first steps chosen on PET-OMat-S v1.0.0, corrected to them), in our DFT code, 5 runs (51 atoms): 144 to 490 s each on 8 vCPUs (AMD EPYC 9755).", "r²SCAN+rVV10 points that relax a cluster (first steps chosen on PET-MAD-S v1.6.0, corrected to them), in our DFT code (51 atoms): 113 s on 8 vCPUs (AMD EPYC 9755).", "r²SCAN+rVV10 points that relax a cluster, in our DFT code (51 atoms): 41 s on 8 vCPUs (AMD EPYC 9755).", "r²SCAN+rVV10 points that relax a cluster (first steps chosen on PET-OMat-S v1.0.0, corrected to them), in our DFT code, 2 runs (51 atoms): 102 to 155 s each on 8 vCPUs (AMD EPYC 9755).", "r²SCAN+rVV10 points that relax a cluster, with the search for lower states (first steps chosen on PET-OMat-S v1.0.0, corrected to them), in our DFT code, 2 runs (51 atoms): 286 to 321 s each on 16 vCPUs (AMD EPYC 9755, Intel Xeon).", "r²SCAN+rVV10 points that relax a cluster, with the search for lower states (first steps chosen on PET-MAD-S v1.6.0, corrected to them), in our DFT code (51 atoms): 220 s on 16 vCPUs (AMD EPYC).", "PBEsol points that relax a cluster, with the search for lower states (first steps chosen on PET-OMat-S v1.0.0, corrected to them), in our DFT code (51 atoms): 227 s on 16 vCPUs (Intel Xeon).", "rev-vdW-DF2 points that relax a cluster, with the search for lower states (first steps chosen on PET-OMat-S v1.0.0, corrected to them), in our DFT code (51 atoms): 129 s on 16 vCPUs (Intel Xeon).", "r²SCAN+rVV10 single points of a cluster lifted off its slab, with the search for lower states, in our DFT code, 2 runs (3 atoms): 56 to 76 s each on 8 vCPUs (AMD EPYC 9755).", "PBEsol points that relax a cluster, with the search for lower states (first steps chosen on PET-MAD-S v1.6.0, corrected to them), in our DFT code (51 atoms): 215 s on 16 vCPUs (Intel Xeon).", "rev-vdW-DF2 points that relax a cluster, with the search for lower states (first steps chosen on PET-MAD-S v1.6.0, corrected to them), in our DFT code (51 atoms): 154 s on 16 vCPUs (AMD EPYC)."]}